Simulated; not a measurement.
{"formula": "Ir2VIn", "space_group": "P4/mmm", "property": "magnetocrystalline anisotropy and orbital moments", "method": {"name": "r²SCAN with spin–orbit coupling, in the projected form, by second variation, summed by tetrahedra", "program": "dft", "known_error": "On 20 ferromagnetic metals in our tests, given their measured structures and orders, it had the measured easy direction for 16 and the anisotropy constant within a factor of two for 10, but another order can reverse its sign. r²SCAN has no unique form for spins that can tilt. On 60 random magnets with small cells, in the DFT code but with smearing, older PAW data and coarser k-meshes, the spin–orbit part in its multicollinear form, which we trust less, differed from the projected form's by a median of 21%, and had the other sign for 6. In the projected form, second variation came within 10% of self-consistent runs for 56 of the 58 of those that had both."}, "notes": ["With so heavy an element, second variation can be a third off a self-consistent result.", "The anisotropy is for 0 K, and includes the dipolar energy. We haven't tested the orbital moments against measurements.", "The remaining notes are on the crystal's structure and ground state.", "r²SCAN can give a metal moments that are too large, or that the real one lacks, and can choose the wrong order."], "caution": "The crystal's structure or ground state is in some doubt; see the notes after the results.", "structure": {"cell": {"a": 2.886, "c": 7.33}, "sites": [["Ir", "2g", 0, 0, 0.2225], ["V", "1c", 0.5, 0.5, 0], ["In", "1d", 0.5, 0.5, 0.5]], "relaxed_in": "r²SCAN", "starting_structure": "a guess, made by putting other elements into a known structure and scaling its cell"}, "values": {"anisotropy_constant_MJ_per_m3": 0.11, "anisotropy_energy_meV_per_magnetic_atom": 0.043, "easy_axis": "c", "hard_axis": "b", "direction_is_clear_of_the_k_point_error": true, "orbital_moments_μB": {"spins along c": {"Ir": 0.0, "V": 0.048}, "spins along a": {"Ir": 0.022, "V": 0.031}}}, "ground_state": {"method": "r²SCAN", "program": "dft", "energy_above_hull_meV_per_atom": 71, "magnetic_order": "antiferromagnetic", "kind_of_order_is_decided_in_this_method": false}, "notes_on_the_results": {"notes": ["In the calculated order, spins are opposed in 1/4 of the V–V pairs at 2.89 Å and in half at 4.08 Å. The real crystal's pattern can be another.", "Spin–orbit coupling is added to the collinear state by second variation. In r²SCAN the spin moments within atomic spheres are Ir ±0.03 and 0.00; V ±0.76 μB.", "The easiest direction is c. Spins along a cost 0.043 meV per magnetic atom more, and along b, the hardest, 0.113. The barrier between the first two is K = 0.113 MJ/m³, to within about 0.036 from the k-points and how they are summed. The order has less symmetry than the crystal, and this is for the domain whose spins are reversed by the shortest step along b and kept by that along a.", "In meV per magnetic atom, the energy along a less that along c is made of +0.069 from spin–orbit coupling in second variation with smearing, −0.020 from removing the smearing and −0.006 from the dipolar fields between the atoms (without a sample's shape). Half the change in each element's spin–orbit energy is Ir +0.080, V −0.022, In −0.005. That splits what two elements cause together equally between them, and would add up to the first part if second order were exact.", "Orbital moments are means over a site's atoms, projected on orthogonalised (Löwdin) atomic orbitals, in second variation, and positive where parallel to the atom's spin.", "The dipolar part is summed over the spin density of the run without spin–orbit coupling. It leaves out each atom's field on itself, taking an atom to be all the points that lie nearest to it.", "In its projected form, r²SCAN sees the spin density only along the direction that is being tested, so a tilt of the spins away from that direction has no exchange field.", "The finest k-mesh has 1,280 points. The directions' energies are summed on it by tetrahedra, which have no smearing but converge more slowly with the k-mesh. The density, the spin and orbital moments and the elements' shares have a Gaussian smearing of 0.1 eV. The PAW data and the cutoff, of 627 eV, are the defaults of the DFT code.", "The remaining notes are on the crystal's structure and ground state.", "The magnetic order is undecided, since the lowest states are too close to rank with confidence.", "In its magnetic order, a distortion strains the crystal by up to 0.3% and shifts atoms by up to 0.06 Å, which is averaged out in the structure that is given."]}, "run_times": {"this_property": ["r²SCAN single point (16 atoms, 160 k-points, spin-polarised): 28 s on 8 vCPUs (Intel Xeon).", "NumPy and SciPy, dipolar sum over the spin density: 6 s on 8 vCPUs (Intel Xeon).", "r²SCAN single point with force-theorem magnetic anisotropy, continued from the converged state (16 atoms, 160 k-points, 1,280-point k-mesh for the non-self-consistent bands, spin-polarised): 6.2 min on 8 vCPUs (Intel Xeon).", "Together these used 54 vCPU-minutes."]}}